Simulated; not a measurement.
{"property": "nucleation of a metal on a surface: a small cluster, flat against heaped", "metal": "Zn", "atoms": 3, "substrate": "bare RuO₂(110)", "series": ["Zn clusters on bare RuO₂(110), by the number of atoms", "Clusters of 3 atoms on bare RuO₂(110), by the metal", "Clusters of 3 Zn atoms, by the substrate"], "slab": "The slab was cut from the bulk crystal, with 3 trilayers. The lowest is held at the bulk's places. Its cell has 108 atoms. This slab's lowest state is magnetic in r²SCAN+rVV10, and more weakly so in RPBE, which wasn't checked against a measurement.", "method": "Plane-wave PAW DFT, with a dipole correction, a 3×3 k-mesh and 0.15 eV of Gaussian smearing, from which the energies are extrapolated to none. PBEsol (cutoff 510 eV) chose the structures. r²SCAN+rVV10 (570 eV) and RPBE (510 eV) relaxed those again wherever they give a value, with no wider search. All are on r²SCAN+rVV10's lattice. In the DFT code each final energy had a search for lower electronic states with collinear spins, which doesn't try every magnetic order. There is no spin–orbit, zero-point or thermal term, and no vibrations were calculated. The free atom is in each method's lowest state, which needn't be the real atom's.", "search": "The learned potentials PET-MAD-S v1.6.0 and PET-OMat-S v1.0.0 (with D3) and a third one relaxed 370 random, grown and altered starts, and any that split or came within 4.3 Å of its periodic image was dropped. PBEsol at 450 eV on a 2×2 k-mesh shifted off Γ began to relax 13 of their low structures, and went on with 8, of which 3 had the full settings. A potential also chose some of the relaxations' steps, but every structure here ends on DFT's own forces (at most 0.06 eV/Å, or 0.08 in the other relaxed methods).", "definitions": "A cluster is heaped if an atom sits on top of others, or stands over 1.2 Å above one and clearly further from the slab, so an upright one counts. Any other is called flat, and can be tilted, puckered or even three-dimensional. Either may be a saddle. One under which a bond of the slab has parted counts apart, as reacted. Reactions, alloying and defects weren't searched for. But for their difference, the energies are of the lower of flat and heaped, and a positive binding is a gain.", "known_errors": "This method missed our own marks against measurements. In r²SCAN+rVV10, dimers' binding on metals had a median error of 47% (0.09 eV; always guessing the measured median gives 34%), too strong in 6 of 14, with the right sign in 10 of 11 changes over 0.1 eV. Lone atoms' binding, nearly all on metals, had a median error of 26% (0.53 eV; always guessing the measured median gives 15%), too strong in 21 of 26, with the right sign in 48 of 62 changes over 0.1 eV. Whether the flat cluster of six is the lower gave the observed wetting in 50 of 59 pairs, and wrongly said 'wets' in 9 and 'does not wet' in 0, while guessing that metals alone are wetted gets 50. No nitride, silica or passivated face was among these. A search of twice the effort from another seed, on 25 random pairs of this sort, ended over 0.1 eV lower for 8 of 129 structures and as much higher for 1 (by at most 1.2 eV, or 11% of that one's binding against free atoms). It found 6 forms that the first hadn't, and missed 3. With a denser mesh (and a metal one layer thicker) or a wider sheet, the binding per atom of 12 clusters of four against free atoms moved by at most 0.09 eV (2%). Heaped less flat moved by at most 0.11 eV (10% of its mean size), but for one case whose new search missed the lowest heap, by 2.0 eV.", "doubts": ["Some of these results are doubtful; see the notes after them."], "note": "Its heaped form is an upright chain, and not a compact mound.", "energies_eV": {"binding per atom, against lone adatoms": {"PBEsol": 0.46, "r²SCAN+rVV10": 0.52, "RPBE": 0.36}, "binding of the last atom, against a lone adatom": {"PBEsol": 0.2, "r²SCAN+rVV10": 0.32, "RPBE": 0.04}, "energy per atom over the bulk metal": {"PBEsol": -0.08, "r²SCAN+rVV10": -0.11, "RPBE": -0.12}, "binding per atom, against free atoms": {"PBEsol": 1.66, "r²SCAN+rVV10": 1.79, "RPBE": 0.86}}, "agreement_on_the_sign": {"binding per atom, against lone adatoms": "all 3 methods agree"}, "changes_of_form": ["In r²SCAN+rVV10 the heaped cluster became flat.", "Of the heaped structures that PBEsol followed, 3 became flat. So the one that is given may be barely stable, or a saddle."], "structures_in_PBEsol": {"surface_cell_ang": [[11.25, 0.0], [-4.16, 10.45]], "flat": {"shape": "planar", "raised_atoms": 0, "distances_between_neighbours_ang": [2.46, 2.55], "each_atom's_nearest_in_the_slab_ang": ["O 1.95", "O 1.91", "O 1.88"], "heights_over_the_clean_slab's_highest_atom_but_H_ang": [0.99, 0.97, 0.9], "largest_move_of_a_slab_atom_but_H_ang": 0.35, "bader_charge_e": 1.65, "atoms'_Hirshfeld_moments_muB": [0.0, 0.0, 0.0], "moment_of_the_cell_muB": 3.7, "work_function_eV": 4.53, "binding_within_the_cluster_lifted_off_and_frozen_eV": 0.25, "binding_of_that_frozen_cluster_to_the_slab_eV": 4.72, "distance_to_its_periodic_image_ang": 7.5, "atoms_from_its_middle_ang": ["Zn 1.99 -0.22 0.04", "Zn -0.21 1.06 0.01", "Zn -1.78 -0.84 -0.05"], "nearest_slab_atoms_ang": ["O -2.90 -2.23 -0.63", "O 0.44 2.71 -0.71", "O 3.11 1.10 -0.87", "O -0.60 -1.60 -2.10", "O 0.75 0.43 -2.20", "Ru -1.24 0.30 -2.24", "Ru 1.36 -1.48 -2.19", "O -3.21 0.17 -2.12", "O 3.34 -1.36 -2.10", "O -1.86 2.16 -2.15", "Ru -1.73 -3.19 -2.03", "Ru 1.81 2.04 -2.07", "Ru -4.23 -1.49 -2.02", "Ru 4.44 0.26 -2.07", "Ru -0.73 3.73 -2.02"]}, "heaped": {"shape": "a line", "raised_atoms": 2, "distances_between_neighbours_ang": [2.37, 2.59], "each_atom's_nearest_in_the_slab_ang": ["O 1.91, O 1.95", "O 3.70", "O 5.94"], "heights_over_the_clean_slab's_highest_atom_but_H_ang": [1.38, 3.65, 5.97], "largest_move_of_a_slab_atom_but_H_ang": 0.17, "bader_charge_e": 1.03, "atoms'_Hirshfeld_moments_muB": [0.0, 0.0, 0.0], "moment_of_the_cell_muB": 5.6, "work_function_eV": 3.4, "binding_within_the_cluster_lifted_off_and_frozen_eV": 0.06, "binding_of_that_frozen_cluster_to_the_slab_eV": 2.0, "distance_to_its_periodic_image_ang": 10.4, "atoms_from_its_middle_ang": ["Zn -0.37 0.75 -2.29", "Zn -0.12 0.11 -0.01", "Zn 0.49 -0.86 2.30"], "nearest_slab_atoms_ang": ["O -1.47 1.71 -3.52", "O 0.96 0.06 -3.55", "Ru -0.26 0.89 -4.88", "O -1.35 -0.73 -4.86", "O 0.83 2.49 -4.87"]}}, "lone_adatom": {"binding_against_the_free_atom_eV": {"PBEsol": 1.2, "r²SCAN+rVV10": 1.27, "RPBE": 0.5}, "in_PBEsol": {"each_atom's_nearest_in_the_slab_ang": ["O 1.94"], "heights_over_the_clean_slab's_highest_atom_but_H_ang": [0.94], "largest_move_of_a_slab_atom_but_H_ang": 0.22, "bader_charge_e": 0.55, "atoms'_Hirshfeld_moments_muB": [0.0], "moment_of_the_cell_muB": 4.5, "work_function_eV": 5.07}}, "free_atom's_unpaired_electrons": {"PBEsol": 0.0, "r²SCAN+rVV10": 0.0, "RPBE": 0.0}, "bulk_metal_cohesive_energy_eV": {"PBEsol": 1.58, "r²SCAN+rVV10": 1.69, "RPBE": 0.74}, "clean_slab_in_PBEsol": {"work_function_eV": 5.39}, "other_runs": "Those of the lone adatom, the clean slab and the other references are in this pair's record of two atoms, and each smaller cluster's in its own.", "notes_on_the_results": {"doubts": ["With 3 Zn, a heaped structure that was about 1.2 eV lower on the rough settings didn't keep that form as it was relaxed further. So the heaped one that is left lies high, and the energies that would rest on it are left out.", "The clean slab is magnetic in PBEsol, r²SCAN+rVV10 and RPBE, which may be an artefact, and the energies there include whatever of that magnetism the metal quenches."]}, "run_times": ["relaxations with a learned potential, and not DFT, 3 runs (111 atoms): 1 to 19 s each on one shared H100.", "search for a cluster's structures on the learned potential PET-MAD-S v1.6.0 (111 atoms): 895 s on 8 vCPUs (AMD EPYC).", "search for a cluster's structures on the learned potential PET-OMat-S v1.0.0 (111 atoms): 535 s on 8 vCPUs (AMD EPYC).", "PBEsol points of a first look at a cluster, in the DFT code, 5 runs (111 atoms): 15 to 26 s each on one H100.", "PBEsol points of a first look at a cluster (first steps chosen on PET-MAD-S v1.6.0, corrected to them), in the DFT code, 4 runs (111 atoms): 22 to 40 s each on one H100.", "PBEsol points of a first look at a cluster (first steps chosen on PET-OMat-S v1.0.0, corrected to them), in the DFT code, 4 runs (111 atoms): 23 to 50 s each on one H100.", "PBEsol points that relax a cluster (first steps chosen on PET-MAD-S v1.6.0, corrected to them), in the DFT code, 2 runs (111 atoms): 27 to 32 s each on one H100.", "PBEsol points that relax a cluster, in the DFT code, 2 runs (111 atoms): 28 to 50 s each on one H100.", "PBEsol points that relax a cluster (first steps chosen on PET-OMat-S v1.0.0, corrected to them), in the DFT code, 2 runs (111 atoms): 41 to 48 s each on one H100.", "PBEsol points that relax a cluster, with the search for lower states (first steps chosen on PET-MAD-S v1.6.0, corrected to them), in the DFT code, 2 runs (111 atoms): 58 to 59 s each on one H100.", "PBEsol points that relax a cluster, with the search for lower states (first steps chosen on PET-OMat-S v1.0.0, corrected to them), in the DFT code (111 atoms): 164 s on one H100.", "PBEsol points that relax a cluster, with the search for lower states, in the DFT code (111 atoms): 70 s on one H100.", "r²SCAN+rVV10 points that relax a cluster, with the search for lower states (first steps chosen on PET-OMat-S v1.0.0, corrected to them), in the DFT code (111 atoms): 87 s on one H100.", "RPBE points that relax a cluster, with the search for lower states (first steps chosen on PET-OMat-S v1.0.0, corrected to them), in the DFT code (111 atoms): 57 s on one H100.", "PBEsol single points of a cluster lifted off its slab, with the search for lower states, in the DFT code, 2 runs (3 atoms): 8 to 11 s each on one H100.", "r²SCAN+rVV10 points that relax a cluster, with the search for lower states (first steps chosen on PET-MAD-S v1.6.0, corrected to them), in the DFT code (111 atoms): 167 s on one H100.", "r²SCAN+rVV10 points that relax a cluster, with the search for lower states, in the DFT code (111 atoms): 130 s on one H100.", "RPBE points that relax a cluster, with the search for lower states (first steps chosen on PET-MAD-S v1.6.0, corrected to them), in the DFT code (111 atoms): 71 s on one H100."]}